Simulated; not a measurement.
{"material": "Fm-3m ThP(100) on F-43m AlP(110)", "family": "metals on semiconductors and insulators", "design": {"substrate": "AlP", "film": "ThP", "fit": 1}, "method": "One abrupt interface between two stoichiometric slabs in vacuum, at 0 K, with the film strained to the substrate. Indices are on the axes of each space group's standard setting. Each crystal was relaxed beforehand in r²SCAN+rVV10 in VASP. The learned potential PET-MAD ranked its faces and endings, and with D3 chose the arrangement, and but for magnetic metals and some other magnets set the film's thinning and inner displacements and each slab's far face, which DFT holds as they are. r²SCAN+rVV10 in our DFT code (PAW, 480 eV, dipole correction) relaxed up to 6 Å on each side of the interface, and the same atoms of each slab alone, for up to three pairs of endings. The values are those of the pair with the highest work of separation less the cost of its two cuts, which is the potential's less what the bare slabs gain in DFT. Band edges are those of the unstrained bulk crystals in HSE06, plus any spin–orbit shift from r²SCAN in VASP, lined up by the atoms' potentials in each slab's middle, and followed to the interface along any field there.", "check_against_measurements": {"summary": "The barriers were compared with published measurements on 249 pairs, whatever face was measured and with a pair's two barriers related by its measured gap, and were 0.45 eV off for electrons and 0.53 for holes (root mean square), with the largest misses on wide gaps. Their differences between two substrates under one metal beat predicting none, though for electrons only narrowly without the gaps of over 5 eV, but those between two metals on one substrate didn't: they were 0.44 eV off against 0.38, though 70% of those measured at 0.2 eV or more had the right sign. The works were compared with those of 62 pairs, mostly from liquid drops on ceramics or glass and then raised by 28% (the median by which the solid metals' calculated surface energies exceed their liquids' measured surface tensions), and were 0.76 J/m² too high on average, most of all on nitrides, SiC and diamond, and their differences were worse than predicting none (1.04 against 0.54 J/m²). The dipole is unchecked. Where two metals' barriers were calculated to differ by 0.65 eV or more, the measured difference was typically a third of that, so a ranking of metals is the calculation's, and may not hold in real contacts. The 25 electron barriers that were calculated at 0.6 eV or less, with 1.5 eV or more for holes, were 0.5 eV too low on average. About a fifth of the library was added after this comparison: most of its magnets, ordered alloys and semimetals, every crystal of over 24 atoms, and those with Pr, Nd or a noble gas. Eleven electron barriers with those metals, seven of them Cr's, were then 0.77 eV off, or 0.43 without Cr on BN, which was 2.2 eV too low. Three more were stopped unfinished.", "properties": {"electron barrier": {"bar": "missed, with an error in a change of substrate of 0.63 eV, against a bar of 0.40 and 1.31 for predicting no change", "least_change_taken_as_resolved": "0.65 eV"}, "hole barrier": {"bar": "missed, with an error in a change of substrate of 0.80 eV, against a bar of 0.40 and 1.71 for predicting no change", "least_change_taken_as_resolved": "0.8 eV"}}, "failed": {"a barrier's change between two metals on one substrate": "an error of 0.44 eV, against a bar of 0.40 and 0.38 for predicting no change", "work of separation": "an error in a change of 1.04 J/m², against a bar of 0.45 and 0.54 for predicting no change"}}, "known_limit": "Against measurements of liquid metals on crystals with a gap, this method's works of separation did worse than predicting no change. They are those of ideal, clean faces, and can be many times the measured ones, above all on diamond, SiC and nitrides. Our DFT code often warns that a k-mesh, which is shifted off Γ, lacks the crystal's symmetry. For 107 bulk crystals with that warning, the HSE06 gaps were within 0.1 eV of VASP's. Its effect on the slabs is untested.", "warnings": ["Nothing tests how far the two crystals would react in time, or whether this interface could be grown. Other faces, endings or oxygen contents can give very different values."], "substrate": {"formula": "AlP", "space_group": "F-43m", "lattice_lengths_A": [5.464, 5.464, 5.464], "face": "(110)", "cells_in_the_ending": 1, "outer_planes_before_relaxing": "AlP, AlP at 1.9 Å", "on_the_relaxed_bare_face": "each element's outermost atom lies at a depth of 0.0 Å for P and 0.6 Å for Al", "hse06_gap_eV": 2.27, "r2scan_rvv10_gap_without_spin_orbit_coupling_eV": 1.86, "spin_orbit_coupling_included": false, "bare_ionisation_energy_eV": 6.29, "bare_electron_affinity_eV": 4.03}, "film": {"formula": "ThP", "space_group": "Fm-3m", "lattice_lengths_A": [5.854, 5.854, 5.854], "face": "(100)", "cells_in_the_ending": 1, "outer_planes_before_relaxing": "ThP, ThP at 2.9 Å", "on_the_relaxed_bare_face": "each element's outermost atom lies at a depth of 0.0 Å for P and 0.2 Å for Th", "note": "The lattice lengths are the unstrained crystal's, and the bare levels the strained film's.", "bare_work_function_eV": 2.87}, "fit": "6 cells of ThP(100) on 5 of AlP(110), with [01-3] along [1-11], in 105.5 Å² and 148 atoms; the film is strained by +4.3% and −1.6% in the plane and −0.1% along its normal", "values": {"electron_barrier_eV": 0.61, "hole_barrier_eV": 1.66, "work_of_separation_J_per_m2": 0.99, "shortest_distance_across_A": 2.62, "interface_dipole_eV": -1.76}, "standard_errors": {}, "definitions": {"electron_barrier_eV": "The substrate's conduction edge less the Fermi level.", "hole_barrier_eV": "The Fermi level less the substrate's valence edge.", "work_of_separation_J_per_m2": "The energy to part the interface into two relaxed slabs, with the film still strained.", "shortest_distance_across_A": "The shortest distance between an atom of the substrate and one of the film.", "interface_dipole_eV": "How far joining raises the film's levels against the substrate's, from where a common vacuum level puts them."}, "search": ["the learned potential PET-MAD, with D3's dispersion, relaxed 32 placings, and has a work of separation of 0.90 J/m² for this one", "AlP ends, before relaxing and in one cell of its face, in AlP, AlP at 1.9 Å", "ThP ends, before relaxing and in one cell of its face, in ThP, ThP at 2.9 Å"], "other_endings": [], "bonding": "shortest distance across 2.62 Å (P–Al, the film's atom first); contacts within 1.17 times their covalent radii and 0.7 Å of both atoms' shortest: P–Al 0.9 per nm² at 2.62 Å, Th–P 6.6 per nm² at 2.82–3.36 Å, Th–Al 4.7 per nm² at 3.19–3.34 Å", "structure": {"cell_A": [[-7.727, 5.464, 0.0], [-3.863, -10.927, 0.0], [0.0, 0.0, 43.2]], "symbols": "Al P Al P Al P Al P Al P Al P Al P Al P Al P Al P Al P Al P Al P Al P Al P Al P Al P Al P Al P Al P Al P Al P Al P Al P Al P Al P Al P Al P Al P Al P Al P Al P Al P Al P Al P Al P Al P Al P Al P Al P Al P Al P Al P Al P Al P Al P Al P Al P Al P Al P Th P Th P Th P Th P Th P Th P Th P Th P Th P Th P Th P Th P Th P Th P Th P Th P Th P Th P Th P Th P Th P Th P Th P Th P", "substrate_atoms": 100, "positions_from_the_learned_potential_A": [[-5.8, -3.14, 7.73], [-7.73, -4.24, 7.13], [-7.73, -5.46, 9.15], [-5.8, -1.36, 9.24], [-5.79, -2.75, 11.18], [-7.73, -4.12, 11.14], [-7.73, -5.46, 13.09], [-5.8, -1.37, 13.09], [-5.8, -2.73, 15.02], [-7.73, -4.1, 15.02], [-7.73, -5.46, 16.95], [-5.8, -1.37, 16.95], [-5.8, -2.73, 18.88], [-7.73, -4.1, 18.88], [-7.73, -5.4, 20.86], [-5.81, -1.4, 20.82], [-5.76, -2.72, 22.78], [-7.72, -4.11, 22.9], [-7.84, -5.71, 24.78], [-5.61, -1.38, 24.72], [-5.8, 2.33, 7.73], [-7.73, 1.22, 7.13], [-7.73, 0.0, 9.15], [-5.8, 4.1, 9.24], [-5.79, 2.72, 11.18], [-7.73, 1.34, 11.14], [-7.73, 0.0, 13.09], [-9.66, -6.83, 13.09], [-5.8, 2.73, 15.02], [-7.73, 1.37, 15.02], [-7.73, 0.0, 16.95], [-9.66, -6.83, 16.95], [-5.8, 2.73, 18.88], [-7.73, 1.37, 18.88], [-7.73, -0.02, 20.79], [-9.64, -6.8, 20.8], [-5.89, 2.72, 22.68], [-7.74, 1.3, 22.73], [-7.56, 0.03, 24.75], [-5.96, 3.87, 24.75], [-1.94, -3.14, 7.73], [-3.87, -4.24, 7.13], [-3.86, -5.46, 9.15], [-1.93, -1.36, 9.24], [-1.93, -2.75, 11.18], [-3.86, -4.12, 11.14], [-3.86, -5.46, 13.09], [-1.93, -1.37, 13.09], [-1.93, -2.73, 15.02], [-3.86, -4.1, 15.02], [-3.86, -5.46, 16.95], [-1.93, -1.37, 16.95], [-1.93, -2.73, 18.88], [-3.86, -4.1, 18.88], [-3.85, -5.45, 20.83], [-1.93, -1.39, 20.86], [-1.93, -2.8, 22.79], [-3.87, -4.14, 22.83], [-4.03, -5.57, 24.73], [-1.96, -1.4, 24.75], [-5.8, -8.6, 7.73], [-3.87, 1.22, 7.13], [-3.86, 0.0, 9.15], [-5.8, -6.83, 9.24], [-5.79, -8.21, 11.18], [-3.86, 1.34, 11.14], [-3.86, 0.0, 13.09], [-5.8, -6.83, 13.09], [-5.8, -8.2, 15.02], [-3.86, 1.37, 15.02], [-3.86, 0.0, 16.95], [-5.8, -6.83, 16.95], [-5.8, -8.2, 18.88], [-3.86, 1.37, 18.88], [-3.88, -0.04, 20.79], [-5.8, -6.78, 20.76], [-5.82, -8.22, 22.59], [-3.91, 1.42, 22.68], [-3.74, 0.1, 24.58], [-5.85, -7.03, 24.54], [-9.66, -3.14, 7.73], [-3.87, -9.7, 7.13], [-3.86, -10.92, 9.15], [-9.66, -1.36, 9.24], [-9.66, -2.75, 11.18], [-3.86, -9.59, 11.14], [0.0, 0.0, 13.09], [-9.66, -1.37, 13.09], [-9.66, -2.73, 15.02], [-3.86, -9.56, 15.02], [0.0, 0.0, 16.95], [-9.66, -1.37, 16.95], [-9.66, -2.73, 18.88], [-3.86, -9.56, 18.88], [-7.72, 5.44, 20.74], [-9.66, -1.38, 20.83], [-9.58, -2.68, 22.8], [-3.83, -9.48, 22.62], [-7.76, 5.09, 23.99], [-9.58, -1.31, 24.74], [-8.75, -6.54, 35.86], [-5.85, -7.44, 36.07], [-5.85, -7.44, 33.09], [-8.75, -6.53, 33.1], [-8.74, -6.51, 30.24], [-5.85, -7.44, 30.19], [-5.84, -7.45, 27.34], [-8.65, -6.43, 27.37], [-6.82, -1.07, 35.86], [-3.92, -1.98, 36.07], [-3.92, -1.98, 33.09], [-6.82, -1.07, 33.1], [-6.79, -1.06, 30.27], [-3.92, -1.97, 30.08], [-3.91, -1.98, 27.14], [-6.82, -1.01, 27.44], [-8.75, 2.57, 35.86], [-5.85, 1.66, 36.07], [-5.85, 1.66, 33.09], [-1.03, -2.89, 33.1], [-1.03, -2.9, 30.24], [-5.85, 1.68, 30.12], [-5.96, 1.76, 27.18], [-1.06, -2.95, 27.37], [-2.95, 0.75, 35.86], [-7.78, 5.3, 36.07], [-0.06, -0.16, 33.09], [-2.96, 0.75, 33.1], [-2.98, 0.76, 30.17], [-0.08, -0.17, 30.14], [-7.76, 5.19, 27.25], [-3.11, 0.82, 27.01], [-10.68, -2.89, 35.86], [-7.78, -3.8, 36.07], [-7.79, -3.8, 33.09], [-2.96, -8.35, 33.1], [-2.96, -8.38, 30.23], [-7.76, -3.79, 30.15], [-7.88, -3.66, 27.28], [-3.05, -8.46, 27.35], [-4.89, -4.71, 35.86], [-9.71, -0.16, 36.07], [-1.99, -5.62, 33.09], [-4.89, -4.71, 33.1], [-4.88, -4.71, 30.18], [-2.0, -5.63, 30.2], [-9.61, -0.23, 27.35], [-4.74, -4.73, 27.04]], "relaxed_positions_A": [[-5.8, -3.14, 7.73], [-7.73, -4.24, 7.13], [-7.73, -5.46, 9.15], [-5.8, -1.36, 9.24], [-5.79, -2.75, 11.18], [-7.73, -4.12, 11.14], [-7.73, -5.46, 13.09], [-5.8, -1.37, 13.09], [-5.8, -2.73, 15.02], [-7.73, -4.1, 15.02], [-7.73, -5.46, 16.95], [-5.8, -1.37, 16.95], [-5.8, -2.73, 18.88], [-7.73, -4.1, 18.88], [-7.73, -5.4, 20.86], [-5.81, -1.39, 20.83], [-5.76, -2.7, 22.8], [-7.71, -4.11, 22.88], [-7.81, -5.65, 24.8], [-5.6, -1.35, 24.73], [-5.8, 2.33, 7.73], [-7.73, 1.22, 7.13], [-7.73, 0.0, 9.15], [-5.8, 4.1, 9.24], [-5.79, 2.72, 11.18], [-7.73, 1.34, 11.14], [-7.73, 0.0, 13.09], [-9.66, -6.83, 13.09], [-5.8, 2.73, 15.02], [-7.73, 1.37, 15.02], [-7.73, 0.0, 16.95], [-9.66, -6.83, 16.95], [-5.8, 2.73, 18.88], [-7.73, 1.37, 18.88], [-7.73, -0.02, 20.8], [-9.64, -6.81, 20.81], [-5.9, 2.74, 22.72], [-7.74, 1.31, 22.74], [-7.57, 0.06, 24.78], [-5.96, 3.89, 24.81], [-1.94, -3.14, 7.73], [-3.87, -4.24, 7.13], [-3.86, -5.46, 9.15], [-1.93, -1.36, 9.24], [-1.93, -2.75, 11.18], [-3.86, -4.12, 11.14], [-3.86, -5.46, 13.09], [-1.93, -1.37, 13.09], [-1.93, -2.73, 15.02], [-3.86, -4.1, 15.02], [-3.86, -5.46, 16.95], [-1.93, -1.37, 16.95], [-1.93, -2.73, 18.88], [-3.86, -4.1, 18.88], [-3.85, -5.45, 20.84], [-1.93, -1.39, 20.86], [-1.93, -2.79, 22.8], [-3.88, -4.13, 22.84], [-4.02, -5.55, 24.75], [-1.95, -1.42, 24.77], [-5.8, -8.6, 7.73], [-3.87, 1.22, 7.13], [-3.86, 0.0, 9.15], [-5.8, -6.83, 9.24], [-5.79, -8.21, 11.18], [-3.86, 1.34, 11.14], [-3.86, 0.0, 13.09], [-5.8, -6.83, 13.09], [-5.8, -8.2, 15.02], [-3.86, 1.37, 15.02], [-3.86, 0.0, 16.95], [-5.8, -6.83, 16.95], [-5.8, -8.2, 18.88], [-3.86, 1.37, 18.88], [-3.88, -0.02, 20.82], [-5.8, -6.78, 20.77], [-5.81, -8.21, 22.62], [-3.91, 1.44, 22.7], [-3.71, 0.08, 24.58], [-5.85, -7.0, 24.56], [-9.66, -3.14, 7.73], [-3.87, -9.7, 7.13], [-3.86, -10.92, 9.15], [-9.66, -1.36, 9.24], [-9.66, -2.75, 11.18], [-3.86, -9.59, 11.14], [0.0, 0.0, 13.09], [-9.66, -1.37, 13.09], [-9.66, -2.73, 15.02], [-3.86, -9.56, 15.02], [0.0, 0.0, 16.95], [-9.66, -1.37, 16.95], [-9.66, -2.73, 18.88], [-3.86, -9.56, 18.88], [-7.72, 5.44, 20.76], [-9.66, -1.38, 20.83], [-9.58, -2.67, 22.82], [-3.82, -9.49, 22.64], [-7.76, 5.06, 24.0], [-9.58, -1.3, 24.75], [-8.77, -6.56, 35.92], [-5.87, -7.47, 36.14], [-5.88, -7.47, 33.15], [-8.78, -6.56, 33.16], [-8.75, -6.52, 30.3], [-5.86, -7.46, 30.25], [-5.85, -7.46, 27.36], [-8.67, -6.51, 27.49], [-6.84, -1.1, 35.92], [-3.94, -2.01, 36.14], [-3.94, -2.0, 33.15], [-6.84, -1.09, 33.16], [-6.79, -1.07, 30.33], [-3.92, -2.0, 30.13], [-3.91, -1.99, 27.15], [-6.84, -1.05, 27.54], [-8.77, 2.54, 35.92], [-5.87, 1.64, 36.14], [-5.88, 1.64, 33.15], [-1.05, -2.91, 33.16], [-1.03, -2.91, 30.31], [-5.85, 1.66, 30.16], [-5.97, 1.74, 27.18], [-1.03, -2.95, 27.47], [-2.97, 0.72, 35.92], [-7.8, 5.28, 36.14], [-0.08, -0.18, 33.15], [-2.98, 0.73, 33.16], [-3.0, 0.74, 30.22], [-0.1, -0.17, 30.19], [-7.76, 5.17, 27.29], [-3.08, 0.8, 27.1], [-10.7, -2.92, 35.92], [-7.8, -3.83, 36.14], [-7.81, -3.83, 33.15], [-2.98, -8.38, 33.16], [-2.98, -8.39, 30.3], [-7.77, -3.81, 30.19], [-7.85, -3.7, 27.32], [-3.04, -8.48, 27.44], [-4.91, -4.74, 35.92], [-9.73, -0.19, 36.14], [-2.01, -5.65, 33.15], [-4.91, -4.74, 33.16], [-4.87, -4.74, 30.24], [-2.0, -5.66, 30.24], [-9.61, -0.22, 27.36], [-4.76, -4.74, 27.12]], "largest_force_eV_per_A": 0.03}, "run_times": ["structure search with the learned potential PET-MAD and D3 (148 atoms): 330 s on 16 vCPUs (AMD EPYC).", "r²SCAN+rVV10 potentials and edges of a bulk crystal in our DFT code (2 atoms): 12 s on 16 vCPUs (AMD EPYC).", "HSE06 band edges of a bulk crystal in our DFT code (2 atoms): 4 s on 16 vCPUs (AMD EPYC).", "r²SCAN+rVV10 relaxation of a slab in our DFT code, 3 runs (48 to 148 atoms): 26 to 205 s each on 16 vCPUs (AMD EPYC, Intel Xeon).", "r²SCAN+rVV10 single point of a slab in our DFT code, 3 runs (48 to 148 atoms): 55 to 260 s each on 16 vCPUs (AMD EPYC, Intel Xeon)."]}